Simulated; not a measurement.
{"subject": "Diffusion of the Si interstitial along the (103)[010] symmetric tilt boundary of MoSi2 (C11b)", "series": ["Interstitials diffusing along the (103)[010] symmetric tilt boundary of MoSi2 (C11b), in which the moving element changes", "Diffusion of the Si interstitial along grain boundaries of MoSi2 (C11b), in which the boundary changes"], "method": "Plane-wave PAW r²SCAN, at a cutoff of 450 eV, with no spin–orbit coupling, zero-point energy, tunnelling or entropy. The periodic cell has 180 sites and one defect, 10.1 Å from its images. Its size is fixed, as are the atoms at its second boundary, 12.1 Å away. The perfect crystal's cell has 81 sites, and meshes that are about as dense. The perfect crystal's lowest form was also relaxed in r²SCAN in a cell of 432 sites. That changes its lowest energy by -0.67 eV in r²SCAN, -0.54 eV in PBEsol and -0.50 eV in RPBE, and the segregation energies count from there. The perfect crystal's barriers are still the smaller cell's. A learned potential proposed the defect's forms and the hops between them, some of several atoms at once, within about 4.5 Å of the boundary. An optimiser of ours then relaxed on r²SCAN's forces the forms that might be lowest, and the forms and saddles of the lowest routes, aiming at 0.03 eV/Å, on 4 k-points and with a Gaussian smearing of 0.25 eV. Those runs had no spin. Hops in which atoms pass from site to site in a ring round the cell, or that take an antisite about half its width from the rest of the defect, were left out. Each relaxed hop was traced from end to end, in steps that move no atom by more than about 1 Å, so a short one may have no points but its ends and its top. No frequencies were calculated. Each energy is a single point on 24 k-points, with a search for lower electronic states, extrapolated from a smearing of 0.15 eV. There the program solves a few k-points and interpolates to the rest, and the search's trials take a coarser mesh. The other methods are such single points on r²SCAN's deciding structures, on 24 k-points, scaled to their own volume of MoSi2: PBEsol (300 eV, lengths × 0.9978) and RPBE (300 eV, lengths × 1.0101). Lengths, charges and moments are r²SCAN's. A route is a chain of hops that carries the defect on without end, at least partly along the named direction, and its migration barrier is its highest point over that defect's lowest form. Forms with Si on the other element's site, beside an extra atom of that, were sought too, and a barrier counts from one if it's lowest. Hops to them weren't sought systematically, though any that turned up count, and that atom wasn't followed away. The clean boundary has the crystal's composition, and a strongly bound defect may mean that a real one doesn't. Each migration barrier counts from the lowest state in its own cell, so where the boundary binds the mover it can have a higher one than the crystal and still carry more.", "known_errors": "In random cases without a gap, a second search, twice as hard and on another potential, changed the easiest direction's value by 0.03 eV on average (2% of the mean value), and by over 0.1 eV in 4 of 32, and the other direction's by 0.02 eV on average (1% of the mean value), and by over 0.1 eV in 3 of 32. In tests, mostly of metals' grain boundaries, a new search in a cell of about twice the area changed the easiest direction's value by 0.15 eV on average (8% of the mean value), and by over 0.1 eV in 7 of 12, and the other direction's by 0.13 eV on average (6% of the mean value), and by over 0.1 eV in 3 of 11. One ordered boundary or interface at 0 K isn't a real one, which is more disordered and has many routes. In MoSi2 and WSi2 a defect's energy can converge slowly with the cell's size. So a weak binding's sign may differ at a lower coverage. ", "lab_check": "Too few measurements could be compared to pass or fail our migration barriers in conducting compounds. The mean error of r²SCAN was 1.56 eV for 3 loosely measured activation energies of guests in films of TiN (205% of their size, with all of ours too high). Such measurements disagree widely, and a film may have open gaps between its grains.", "clean_boundary": {"method": "r²SCAN", "crystal": "C11b", "disorientation_deg": 78.4, "energy_J_m2": 0.788, "excess_volume_A": -0.0, "work_of_separation_J_m2": 4.03, "roomiest_hole_radius_A": 1.75, "roomiest_hole_radius_in_the_bulk_A": 1.73, "repeat_in_coincidence_cells": 1, "found_by": "A search of 3,470 trials on interatomic potentials, ranked by the learned PET-MAD, varied the grains' slide, the boundary's number of atoms and its repeat, at the crystal's composition. r²SCAN relaxed the lowest candidates, and this is the lowest of those that ended soundly, or the simplest that ties with it."}, "in_the_perfect_crystal": [{"defect": "the Si interstitial", "searched": {"PET-MAD": {"starts": 91, "forms": 2, "paths": 93}, "r²SCAN": {"forms": 1, "paths": 1, "further_tops_looked_at": 4}}, "forms": [{"form": "A", "atoms_between_sites": ["Si"], "Si_atom_farthest_off_a_site": {"neighbours_A": {"Si": [2.18, 2.18, 2.18, 2.18], "Mo": [2.52, 2.53, 2.53, 2.53]}, "next_atom_beyond_those_A": 3.62, "Voronoi_volume_A3": 10.6, "from_the_nearest_Si_site_A": 1.73}, "host_atoms_well_off_their_sites": 1, "over_the_lowest_form_eV": {"r²SCAN": 0.0}}], "main_hops": [{"hop": 1, "between_forms": ["A", "A"], "atoms_that_move_A": [["Si", 1.35], ["Si", 1.35]], "Si_at_the_top": {"neighbours_A": {"Si": [2.23, 2.23, 2.25, 2.33], "Mo": [2.41, 2.41, 2.52]}, "next_atom_beyond_those_A": 3.04, "Voronoi_volume_A3": 11.7}, "top_over_its_two_ends_eV": {"r²SCAN": [0.42, 0.42]}, "top_over_the_lowest_form_eV": {"r²SCAN": 0.42}}], "lowest_route_in_any_direction": {"hops_in_a_repeat": 1, "repeat_A": 3.2, "highest_hop": 1, "migration_barrier_eV": {"r²SCAN": 0.42, "PBEsol": 0.41, "RPBE": 0.38}}}], "at_the_boundary": [{"defect": "the Si interstitial", "searched": {"PET-MAD": {"starts": 224, "forms": 8, "paths": 437}, "r²SCAN": {"forms": 6, "paths": 10, "further_tops_looked_at": 20}}, "forms": [{"form": "A", "atoms_between_sites": ["Si", "Si"], "Si_atom_farthest_off_a_site": {"height_A": 2.5, "neighbours_A": {"Si": [2.21, 2.21, 2.24, 2.29], "Mo": [2.44, 2.44, 2.54, 2.87]}, "next_atom_beyond_those_A": 3.24, "Voronoi_volume_A3": 11.4, "from_the_nearest_Si_site_A": 1.34}, "host_atoms_well_off_their_sites": 2, "over_the_lowest_form_eV": {"r²SCAN": 0.0}}, {"form": "B", "atoms_between_sites": ["Si", "Si"], "Si_atom_farthest_off_a_site": {"height_A": 0.85, "neighbours_A": {"Si": [2.14, 2.21, 2.21, 2.21], "Mo": [2.46, 2.46, 2.55]}, "next_atom_beyond_those_A": 3.05, "Voronoi_volume_A3": 11.1, "from_the_nearest_Si_site_A": 1.42}, "host_atoms_well_off_their_sites": 1, "over_the_lowest_form_eV": {"r²SCAN": 0.07}}, {"form": "C", "atoms_between_sites": ["Si"], "Si_atom_farthest_off_a_site": {"height_A": 4.53, "neighbours_A": {"Si": [2.18, 2.18, 2.19, 2.19], "Mo": [2.49, 2.51, 2.51, 2.51]}, "next_atom_beyond_those_A": 3.62, "Voronoi_volume_A3": 10.5, "from_the_nearest_Si_site_A": 1.7}, "host_atoms_well_off_their_sites": 1, "over_the_lowest_form_eV": {"r²SCAN": 0.37}}, {"form": "D", "atoms_between_sites": ["Si"], "Si_atom_farthest_off_a_site": {"height_A": 3.52, "neighbours_A": {"Si": [2.18, 2.18, 2.18, 2.19], "Mo": [2.5, 2.5, 2.52, 2.53]}, "next_atom_beyond_those_A": 3.62, "Voronoi_volume_A3": 10.5, "from_the_nearest_Si_site_A": 1.7}, "host_atoms_well_off_their_sites": 1, "over_the_lowest_form_eV": {"r²SCAN": 0.44}}, {"form": "E", "atoms_between_sites": ["Si"], "Si_atom_farthest_off_a_site": {"height_A": 1.58, "neighbours_A": {"Si": [2.18, 2.18, 2.18, 2.19], "Mo": [2.49, 2.51, 2.54, 2.54]}, "next_atom_beyond_those_A": 3.59, "Voronoi_volume_A3": 10.6, "from_the_nearest_Si_site_A": 1.68}, "host_atoms_well_off_their_sites": 1, "over_the_lowest_form_eV": {"r²SCAN": 0.48}}, {"form": "F", "atoms_between_sites": ["Si", "Si"], "Si_atom_farthest_off_a_site": {"height_A": 0.0, "neighbours_A": {"Si": [2.13, 2.23, 2.34], "Mo": [2.33, 2.33, 2.35]}, "next_atom_beyond_those_A": 2.89, "Voronoi_volume_A3": 11.6, "from_the_nearest_Si_site_A": 1.1}, "host_atoms_well_off_their_sites": 2, "over_the_lowest_form_eV": {"r²SCAN": 0.68}}], "main_hops": [{"hop": 1, "between_forms": ["A", "B"], "atoms_that_move_A": [["Si", 0.65]], "Si_at_the_top": {"height_A": 2.47, "neighbours_A": {"Si": [2.15, 2.35, 2.35, 2.56, 2.76], "Mo": [2.35, 2.35, 2.62]}, "next_atom_beyond_those_A": 3.19, "Voronoi_volume_A3": 12.2}, "top_over_its_two_ends_eV": {"r²SCAN": [0.07, 0.0]}, "top_over_the_lowest_form_eV": {"r²SCAN": 0.07}}, {"hop": 2, "between_forms": ["B", "B"], "atoms_that_move_A": [["Si", 1.48], ["Si", 1.48]], "Si_at_the_top": {"height_A": 0.08, "neighbours_A": {"Si": [2.17, 2.19, 2.31, 2.34, 2.43], "Mo": [2.41, 2.68, 2.8]}, "next_atom_beyond_those_A": 3.27, "Voronoi_volume_A3": 11.7}, "top_over_its_two_ends_eV": {"r²SCAN": [0.39, 0.39]}, "top_over_the_lowest_form_eV": {"r²SCAN": 0.46}}, {"hop": 3, "between_forms": ["B", "B"], "atoms_that_move_A": [["Si", 1.7]], "Si_at_the_top": {"height_A": 0.0, "neighbours_A": {"Si": [2.15, 2.21, 2.21, 2.37, 2.37], "Mo": [2.42]}, "next_atom_beyond_those_A": 2.97, "Voronoi_volume_A3": 11.3}, "top_over_its_two_ends_eV": {"r²SCAN": [0.4, 0.4]}, "top_over_the_lowest_form_eV": {"r²SCAN": 0.47}}, {"hop": 4, "between_forms": ["A", "B"], "atoms_that_move_A": [["Si", 2.19], ["Si", 1.92], ["Si", 1.81], ["Si", 0.97]], "Si_at_the_top": {"height_A": 0.99, "neighbours_A": {"Si": [2.18, 2.23], "Mo": [2.34, 2.36, 2.47, 2.48]}, "next_atom_beyond_those_A": 3.18, "Voronoi_volume_A3": 13.0}, "top_over_its_two_ends_eV": {"r²SCAN": [1.94, 1.87]}, "top_over_the_lowest_form_eV": {"r²SCAN": 1.94}}], "lowest_route_along_[010]": {"hops_in_a_repeat": 2, "repeat_A": {"[010]": 3.2, "[-301]": 0.0}, "highest_hop": 3, "migration_barrier_eV": {"r²SCAN": 0.47, "PBEsol": 0.48, "RPBE": 0.46}}, "lowest_route_along_[-301]": {"hops_in_a_repeat": 3, "repeat_A": {"[010]": 1.6, "[-301]": 6.19}, "highest_hop": 4, "migration_barrier_eV": {"r²SCAN": 1.94, "PBEsol": 1.84, "RPBE": 1.68}}}], "result": {"in the perfect crystal": {"migration_barrier_eV": {"r²SCAN": 0.42, "PBEsol": 0.41, "RPBE": 0.38}}, "along [010]": {"migration_barrier_eV": {"r²SCAN": 0.47, "PBEsol": 0.48, "RPBE": 0.46}}, "along [-301]": {"migration_barrier_eV": {"r²SCAN": 1.94, "PBEsol": 1.84, "RPBE": 1.68}}, "segregation_energy_eV_negative_if_bound": {"r²SCAN": -0.12, "PBEsol": -0.21, "RPBE": -0.28}, "easiest_top_over_the_lowest_state_in_the_perfect_crystal_eV": {"r²SCAN": 0.35, "PBEsol": 0.28, "RPBE": 0.18}, "easiest_direction_less_the_perfect_crystal_eV": {"r²SCAN": 0.05, "PBEsol": 0.07, "RPBE": 0.08}, "agreement": "In PBEsol and RPBE the migration barrier is higher along the boundary. In r²SCAN the difference is within 0.05 eV of zero. They span 0.03 eV, or 38% of the largest.", "with_the_segregation_energy_counted": {"about": "That difference plus the segregation energy is the change in the activation energy of the flux that this defect carries, while it's dilute and in equilibrium with the perfect crystal. A strongly bound one soon fills its sites, and then gains less. Another defect may carry more.", "easiest_direction_less_the_perfect_crystal_eV": {"r²SCAN": -0.07, "PBEsol": -0.14, "RPBE": -0.2}, "agreement": "The methods agree on the sign. In r²SCAN, PBEsol and RPBE that flux has a lower activation energy along the boundary. They span 0.13 eV, or 65% of the largest."}, "log10_rates": {"about": "The common logarithm of (kT/h) exp(−E/kT), per second, with that migration barrier as E. The prefactor is assumed, and entropies and correlation are left out, so it may be off by a few powers of ten. It's for a defect that is already there.", "at_100_C": {"easiest direction": {"r²SCAN": 6.5, "PBEsol": 6.4, "RPBE": 6.7, "spread": 0.3}, "perfect crystal": {"r²SCAN": 7.2, "PBEsol": 7.4, "RPBE": 7.8, "spread": 0.6}}, "at_400_C": {"easiest direction": {"r²SCAN": 9.6, "PBEsol": 9.6, "RPBE": 9.7, "spread": 0.1}, "perfect crystal": {"r²SCAN": 10.0, "PBEsol": 10.1, "RPBE": 10.3, "spread": 0.3}}}}, "structures": {"of": "the Si interstitial, at the boundary, relaxed in r²SCAN", "cell_A": [[8.0044, 6.1925, 0.0], [-8.0044, 6.1925, 0.0], [0.0, 0.0, 24.2458]], "boundary_at_z_A": 12.12, "symbols": "Mo Mo Mo Mo Mo Si Si Si Si Si Si Si Si Si Si Mo Mo Mo Mo Mo Mo Mo Mo Mo Mo Mo Mo Mo Mo Mo Mo Mo Mo Mo Mo Mo Mo Mo Mo Mo Mo Mo Mo Mo Mo Mo Mo Mo Mo Mo Mo Mo Mo Mo Mo Mo Mo Mo Mo Mo Mo Mo Mo Mo Mo Mo Mo Mo Mo Mo Si Si Si Si Si Si Si Si Si Si Si Si Si Si Si Si Si Si Si Si Si Si Si Si Si Si Si Si Si Si Si Si Si Si Si Si Si Si Si Si Si Si Si Si Si Si Si Si Si Si Si Si Si Si Si Si Si Si Si Si Si Si Si Si Si Si Si Si Si Si Si Si Si Si Si Si Si Si Si Si Si Si Si Si Si Si Si Si Si Si Si Si Si Si Si Si Si Si Si Si Si Si Si Si Si Si Si Si Si Si Si", "lowest_form_A": [[-2.4, 10.54, 0.0], [0.8, 10.54, 0.0], [2.4, 4.34, 0.0], [4.0, 10.54, 0.0], [7.2, 10.54, 0.0], [-2.4, 6.36, 0.0], [-4.0, 8.53, 0.0], [0.8, 6.36, 0.0], [-0.8, 8.53, 0.0], [2.4, 0.17, 0.0], [0.8, 2.33, 0.0], [4.0, 6.36, 0.0], [2.4, 8.53, 0.0], [7.2, 6.36, 0.0], [5.6, 8.53, 0.0], [-2.4, 8.06, 2.01], [-0.8, 11.78, 4.01], [-3.99, 9.31, 6.01], [-3.96, 6.82, 8.02], [-2.39, 10.55, 10.07], [-2.37, 8.02, 12.17], [-2.41, 10.51, 14.18], [-4.0, 6.8, 16.21], [-0.8, 9.28, 18.22], [-0.8, 11.77, 20.23], [-2.4, 8.05, 22.24], [0.8, 8.06, 2.01], [2.4, 11.78, 4.02], [-0.8, 9.29, 6.02], [-0.8, 6.81, 8.06], [0.72, 10.47, 10.01], [0.81, 8.05, 12.14], [0.79, 10.52, 14.26], [-0.79, 6.8, 16.2], [2.4, 9.28, 18.23], [2.4, 11.77, 20.23], [0.8, 8.05, 22.24], [2.4, 1.87, 2.01], [4.0, 5.59, 4.02], [0.78, 3.12, 6.01], [0.76, 0.63, 8.02], [2.4, 4.28, 10.06], [2.4, 1.81, 12.13], [2.4, 4.32, 14.17], [0.8, 0.61, 16.21], [4.0, 3.09, 18.22], [4.0, 5.58, 20.23], [2.4, 1.86, 22.24], [4.0, 8.06, 2.01], [5.6, 11.78, 4.01], [2.4, 9.3, 6.04], [2.4, 6.81, 8.07], [4.08, 10.47, 10.01], [3.99, 8.05, 12.14], [4.01, 10.52, 14.26], [2.4, 6.79, 16.2], [5.61, 9.28, 18.22], [5.61, 11.77, 20.23], [4.01, 8.05, 22.24], [7.2, 8.06, 2.01], [8.8, 11.78, 4.02], [5.61, 9.29, 6.02], [5.6, 6.81, 8.06], [7.2, 10.55, 10.07], [7.18, 8.02, 12.17], [7.21, 10.51, 14.18], [5.59, 6.8, 16.2], [8.81, 9.28, 18.22], [8.81, 11.77, 20.23], [7.21, 8.05, 22.24], [-0.8, 10.12, 2.0], [-2.4, 12.2, 2.0], [-4.0, 7.64, 4.0], [-2.39, 9.73, 4.01], [-2.4, 11.36, 6.01], [-2.4, 7.24, 6.04], [-2.37, 8.88, 8.01], [-0.8, 10.94, 8.04], [-2.39, 6.35, 10.09], [-3.65, 8.53, 10.16], [-2.4, 12.18, 12.14], [-0.78, 10.06, 12.15], [-4.0, 8.46, 14.18], [-2.36, 6.39, 14.25], [-0.81, 10.93, 16.21], [-2.4, 8.86, 16.22], [-2.4, 7.23, 18.21], [-2.41, 11.34, 18.23], [-2.4, 9.71, 20.22], [-4.0, 7.63, 20.24], [-2.4, 12.19, 22.24], [-0.8, 10.11, 22.24], [2.4, 10.11, 2.01], [0.8, 12.2, 2.0], [-0.8, 7.64, 4.0], [0.8, 9.72, 4.03], [0.8, 11.34, 6.02], [0.8, 7.24, 6.05], [0.8, 8.86, 8.03], [2.4, 10.97, 8.1], [0.82, 6.38, 10.1], [-0.77, 8.44, 10.11], [0.65, 12.14, 12.3], [2.4, 10.04, 12.28], [-0.78, 8.48, 14.19], [0.8, 6.38, 14.17], [2.4, 10.93, 16.23], [0.8, 8.85, 16.24], [0.81, 7.23, 18.21], [0.8, 11.34, 18.24], [0.8, 9.71, 20.22], [-0.8, 7.62, 20.24], [0.8, 12.19, 22.24], [2.4, 10.11, 22.24], [4.0, 3.92, 2.0], [2.4, 6.0, 2.0], [0.8, 1.44, 4.0], [2.4, 3.54, 4.02], [2.4, 5.18, 6.0], [2.4, 1.04, 6.03], [2.4, 2.88, 7.83], [4.04, 4.78, 8.07], [2.4, -0.43, 10.85], [0.45, 2.34, 10.16], [2.4, 6.0, 12.13], [3.99, 3.86, 12.15], [0.8, 2.26, 14.18], [2.4, 0.17, 14.23], [4.0, 4.74, 16.19], [2.4, 2.66, 16.21], [2.4, 1.04, 18.21], [2.4, 5.14, 18.23], [2.4, 3.52, 20.21], [0.8, 1.43, 20.24], [2.4, 5.99, 22.24], [4.0, 3.91, 22.24], [5.6, 10.11, 2.0], [4.0, 12.2, 2.0], [2.4, 7.64, 4.01], [4.0, 9.72, 4.03], [4.0, 11.34, 6.02], [4.0, 7.24, 6.05], [4.0, 8.86, 8.03], [5.6, 10.94, 8.04], [3.99, 6.37, 10.1], [2.4, 8.47, 10.11], [4.15, 12.14, 12.3], [5.58, 10.06, 12.15], [2.4, 8.45, 14.21], [4.0, 6.38, 14.17], [5.61, 10.93, 16.21], [4.0, 8.85, 16.24], [4.0, 7.23, 18.21], [4.0, 11.34, 18.24], [4.01, 9.71, 20.22], [2.4, 7.62, 20.24], [4.0, 12.19, 22.24], [5.61, 10.11, 22.24], [8.8, 10.12, 2.0], [7.2, 12.2, 2.0], [5.6, 7.64, 4.0], [7.19, 9.73, 4.01], [7.2, 11.36, 6.01], [7.2, 7.24, 6.04], [7.17, 8.88, 8.01], [8.77, 10.98, 8.07], [7.2, 6.35, 10.09], [5.58, 8.44, 10.11], [7.21, 12.18, 12.14], [8.82, 10.05, 12.15], [5.58, 8.48, 14.19], [7.16, 6.39, 14.25], [8.81, 10.94, 16.19], [7.21, 8.86, 16.22], [7.2, 7.23, 18.21], [7.21, 11.34, 18.23], [7.21, 9.71, 20.22], [5.6, 7.62, 20.24], [7.21, 12.19, 22.24], [8.81, 10.11, 22.24], [2.4, 1.45, 9.62]], "top_of_the_easiest_route_A": [[-2.4, 10.54, 0.0], [0.8, 10.54, 0.0], [2.4, 4.34, 0.0], [4.0, 10.54, 0.0], [7.2, 10.54, 0.0], [-2.4, 6.36, 0.0], [-4.0, 8.53, 0.0], [0.8, 6.36, 0.0], [-0.8, 8.53, 0.0], [2.4, 0.17, 0.0], [0.8, 2.33, 0.0], [4.0, 6.36, 0.0], [2.4, 8.53, 0.0], [7.2, 6.36, 0.0], [5.6, 8.53, 0.0], [-2.41, 8.06, 2.0], [-0.8, 11.78, 4.01], [-4.0, 9.3, 6.02], [-3.99, 6.81, 8.03], [-2.41, 10.55, 10.0], [-2.43, 8.01, 12.12], [-2.41, 10.55, 14.24], [-3.99, 6.81, 16.21], [-0.8, 9.3, 18.23], [-0.8, 11.78, 20.24], [-2.4, 8.06, 22.24], [0.8, 8.06, 2.0], [2.4, 11.78, 4.01], [-0.8, 9.3, 6.02], [-0.8, 6.81, 8.05], [0.81, 10.55, 10.0], [0.83, 8.01, 12.12], [0.81, 10.55, 14.24], [-0.8, 6.81, 16.19], [2.4, 9.3, 18.23], [2.41, 11.78, 20.24], [0.8, 8.06, 22.24], [2.4, 1.86, 2.01], [4.0, 5.58, 4.01], [0.8, 3.1, 6.02], [0.81, 0.62, 8.03], [2.39, 4.33, 10.03], [2.42, 1.86, 12.12], [2.39, 4.33, 14.22], [0.81, 0.62, 16.22], [4.0, 3.1, 18.23], [4.0, 5.58, 20.24], [2.41, 1.86, 22.24], [4.0, 8.06, 2.01], [5.6, 11.78, 4.01], [2.4, 9.3, 6.02], [2.39, 6.81, 8.03], [4.01, 10.52, 10.03], [3.98, 8.05, 12.12], [4.01, 10.52, 14.22], [2.39, 6.81, 16.21], [5.61, 9.29, 18.22], [5.61, 11.78, 20.23], [4.01, 8.06, 22.24], [7.2, 8.06, 2.01], [8.8, 11.78, 4.01], [5.6, 9.29, 6.02], [5.59, 6.82, 8.03], [7.2, 10.53, 10.06], [7.2, 8.12, 12.12], [7.2, 10.53, 14.18], [5.6, 6.82, 16.22], [8.8, 9.29, 18.22], [8.8, 11.78, 20.23], [7.21, 8.06, 22.24], [-0.8, 10.11, 2.01], [-2.4, 12.19, 2.0], [-4.0, 7.63, 4.0], [-2.4, 9.72, 4.03], [-2.4, 11.35, 6.0], [-2.4, 7.24, 6.04], [-2.41, 8.87, 8.02], [-0.8, 10.92, 8.04], [-2.41, 6.38, 10.08], [-3.99, 8.49, 10.07], [-0.8, 9.74, 12.12], [-3.99, 8.49, 14.18], [-2.41, 6.38, 14.16], [-0.8, 10.92, 16.21], [-2.41, 8.87, 16.22], [-2.39, 7.24, 18.21], [-2.4, 11.35, 18.24], [-2.4, 9.72, 20.22], [-4.0, 7.63, 20.24], [-2.4, 12.19, 22.24], [-0.8, 10.11, 22.24], [2.4, 10.11, 2.01], [0.8, 12.19, 2.0], [-0.8, 7.63, 4.0], [0.8, 9.72, 4.03], [0.8, 11.35, 6.0], [0.79, 7.24, 6.04], [0.81, 8.87, 8.02], [2.4, 10.94, 8.04], [0.8, 6.38, 10.08], [-0.8, 8.47, 10.03], [1.41, 12.05, 12.12], [2.46, 10.02, 12.12], [-0.8, 8.47, 14.21], [0.81, 6.38, 14.16], [2.4, 10.94, 16.21], [0.81, 8.87, 16.22], [0.8, 7.24, 18.21], [0.8, 11.35, 18.24], [0.8, 9.72, 20.22], [-0.8, 7.63, 20.24], [0.8, 12.19, 22.24], [2.4, 10.11, 22.24], [4.0, 3.92, 2.01], [2.4, 6.0, 2.0], [0.8, 1.44, 4.01], [2.4, 3.53, 4.03], [2.4, 5.16, 6.01], [2.41, 1.05, 6.03], [2.4, 2.68, 8.03], [4.0, 4.74, 8.04], [2.44, 0.22, 9.98], [0.81, 2.29, 10.09], [2.41, 5.93, 12.12], [3.94, 3.83, 12.12], [0.81, 2.3, 14.15], [2.44, 0.22, 14.27], [4.0, 4.74, 16.21], [2.4, 2.68, 16.22], [2.42, 1.05, 18.22], [2.4, 5.16, 18.23], [2.4, 3.53, 20.22], [0.8, 1.44, 20.24], [2.4, 6.0, 22.24], [4.0, 3.92, 22.24], [5.6, 10.11, 2.01], [4.0, 12.19, 2.0], [2.4, 7.63, 4.0], [4.0, 9.72, 4.03], [4.0, 11.35, 6.01], [3.99, 7.24, 6.03], [4.01, 8.87, 8.03], [5.61, 10.95, 8.06], [3.96, 6.41, 9.98], [2.39, 8.49, 10.07], [4.0, 12.12, 12.12], [5.61, 10.06, 12.12], [2.39, 8.49, 14.18], [3.97, 6.41, 14.27], [5.61, 10.95, 16.19], [4.01, 8.87, 16.22], [3.99, 7.24, 18.22], [4.01, 11.35, 18.23], [4.01, 9.72, 20.22], [2.4, 7.63, 20.24], [4.01, 12.19, 22.24], [5.61, 10.11, 22.24], [8.8, 10.11, 2.01], [7.2, 12.19, 2.0], [5.6, 7.63, 4.01], [7.2, 9.72, 4.03], [7.2, 11.35, 6.02], [7.2, 7.25, 6.03], [7.2, 8.88, 8.03], [8.8, 10.95, 8.06], [7.2, 6.48, 9.89], [5.59, 8.49, 10.09], [7.2, 12.17, 12.12], [8.8, 10.06, 12.12], [5.59, 8.49, 14.15], [7.2, 6.49, 14.36], [8.8, 10.95, 16.19], [7.2, 8.88, 16.21], [7.21, 7.24, 18.22], [7.21, 11.35, 18.23], [7.21, 9.72, 20.22], [5.6, 7.63, 20.24], [7.21, 12.19, 22.24], [8.81, 10.11, 22.24], [-3.0, 12.05, 12.12], [-0.79, 11.89, 12.12]]}, "run_times": ["search for forms and paths on the learned potential PET-MAD (181 atoms): 4,294 s on 16 vCPUs (AMD EPYC).", "r²SCAN relaxations of forms, paths and saddles in the DFT code, 32 runs (82 to 181 atoms): 205 to 13,084 s each on 8 vCPUs (AMD EPYC, Intel Xeon).", "search for forms and paths on the learned potential PET-MAD, 10 runs (82 to 181 atoms): 2 to 2,502 s each on 8 vCPUs (AMD EPYC, Intel Xeon).", "r²SCAN single point, with a search for lower electronic states, in the DFT code, 12 runs (181 to 433 atoms): 29 to 69 s each on one H100.", "PBEsol stresses of the perfect crystal, for its lattice, in the DFT code (3 atoms): 20 s on 16 vCPUs (AMD EPYC).", "PBEsol single point, with a search for lower electronic states, in the DFT code, 6 runs (181 to 433 atoms): 16 to 35 s each on one H100.", "RPBE stresses of the perfect crystal, for its lattice, in the DFT code (3 atoms): 19 s on 16 vCPUs (AMD EPYC).", "RPBE single point, with a search for lower electronic states, in the DFT code, 6 runs (181 to 433 atoms): 17 to 32 s each on one H100.", "r²SCAN single point, with a search for lower electronic states, in the DFT code (180 atoms): 566 s on 16 vCPUs (AMD EPYC).", "PBEsol single point, with a search for lower electronic states, in the DFT code (180 atoms): 156 s on 16 vCPUs (AMD EPYC).", "RPBE single point, with a search for lower electronic states, in the DFT code (180 atoms): 185 s on 16 vCPUs (AMD EPYC).", "r²SCAN single point, with a search for lower electronic states, in the DFT code, 4 runs (81 to 82 atoms): 231 to 325 s each on 8 vCPUs (AMD EPYC).", "PBEsol single point, with a search for lower electronic states, in the DFT code, 4 runs (81 to 82 atoms): 78 to 138 s each on 8 vCPUs (AMD EPYC).", "RPBE single point, with a search for lower electronic states, in the DFT code, 4 runs (81 to 82 atoms): 99 to 140 s each on 8 vCPUs (AMD EPYC).", "r²SCAN relaxation (82 atoms): 74 s on 8 vCPUs (AMD EPYC).", "rev-vdW-DF2 stresses of the perfect crystal, for its lattice, in the DFT code (3 atoms): 36 s on 16 vCPUs (Intel Xeon).", "rev-vdW-DF2 single point, with a search for lower electronic states, in the DFT code, 2 runs (81 to 82 atoms): 112 to 113 s each on 8 vCPUs (AMD EPYC).", "r²SCAN relaxation (433 atoms): 16 s on one H100.", "rev-vdW-DF2 single point, with a search for lower electronic states, in the DFT code, 2 runs (432 to 433 atoms): 23 to 34 s each on one H100."]}